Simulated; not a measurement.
{"series": "Pairs of Y on a site of La with a defect on a site of La in hexagonal La2O3, at the charge -1", "what_changes": "the partner", "about": "These values are gathered from the members' own records, and the series may have further members that aren't given here. A pair of members is compared in the methods that have both. The methods disagree on it if two put it in opposite orders, each by more than any stated margin, and it's otherwise too close to tell if one is within that margin. Signs are counted likewise. A percentage is null where the mean size is within the margin. Agreement between methods doesn't show that they're right.", "quantities": [{"quantity": "the relaxation volume with the Fermi level tied to the valence band's edge, in Å³", "methods_and_checks": ["Plane-wave PAW DFT, from supercells' stresses, with each method on its own lattice. Against measurements, and as a share of their mean size, HSE06 missed the volumes of 12 dopants in Si, Ge, GaAs and diamond by 20% on average, the pressure shifts of 16 levels in Si, Ge, GaAs and InP by 19%, and the traceless dipoles of 6 defects in Si and diamond by 26%, with every clear sign right. Most of those levels' shifts are largely the band's own. No other host was checked, and so no oxide or nitride."], "members": [{"member": "Hf on a site of La", "DD-r²SCAN": -2.6, "r²SCAN": -3.3}, {"member": "Y on a site of La", "HSE06": -10.9, "DD-r²SCAN": -11.8, "r²SCAN": -12.3}, {"member": "Zr on a site of La", "HSE06": -5.0, "DD-r²SCAN": -6.8, "r²SCAN": -7.3}]}]}